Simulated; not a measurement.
{"property": "nucleation of a metal on a surface: a small cluster, flat against heaped", "metal": "Zn", "atoms": 6, "substrate": "bare GaAs(110)", "series": ["Zn clusters on bare GaAs(110), by the number of atoms", "Clusters of 6 atoms on bare GaAs(110), by the metal", "Clusters of 6 Zn atoms, by the substrate"], "slab": "The slab was cut from the bulk crystal, with 5 atomic layers and a bare, relaxed back. The lowest 2 are held. Its cell has 60 atoms.", "method": "Plane-wave PAW DFT, with a dipole correction, a 2×2 k-mesh shifted off Γ and 0.03 eV of Gaussian smearing, from which the energies are extrapolated to none. r²SCAN+rVV10 (cutoff 450 eV) chose the structures. PBEsol (420 eV) and rev-vdW-DF2 (420 eV) relaxed those again wherever they give a value, with no wider search. All are on r²SCAN+rVV10's lattice. HSE06+D3(BJ) (420 eV) gives single points on r²SCAN+rVV10's structures. In the DFT code each final energy had a search for lower electronic states with collinear spins, which doesn't try every magnetic order. There is no spin–orbit, zero-point or thermal term, and no vibrations were calculated. The free atom is in each method's lowest state, which needn't be the real atom's.", "search": "The learned potentials PET-MAD-S v1.6.0 and PET-OMat-S v1.0.0 (with D3) and a third one relaxed 530 random, grown and altered starts, and any that split or came within 4.3 Å of its periodic image was dropped. r²SCAN+rVV10 at 450 eV on a 1×1 k-mesh shifted off Γ began to relax 21 of their low structures, and went on with 8, of which 4 had the full settings. A potential also chose some of the relaxations' steps, but every structure here ends on DFT's own forces (at most 0.06 eV/Å, or 0.08 in the other relaxed methods).", "definitions": "A cluster is heaped if an atom sits on top of others, or stands over 1.2 Å above one and clearly further from the slab, so an upright one counts. Any other is called flat, and can be tilted, puckered or even three-dimensional. Either may be a saddle. One under which a bond of the slab has parted counts apart, as reacted. Reactions, alloying and defects weren't searched for. But for their difference, the energies are of the lower of flat and heaped, and a positive binding is a gain.", "known_errors": "This method missed our own marks against measurements. In r²SCAN+rVV10, dimers' binding on metals had a median error of 47% (0.09 eV; always guessing the measured median gives 34%), too strong in 6 of 14, with the right sign in 10 of 11 changes over 0.1 eV. Lone atoms' binding, nearly all on metals, had a median error of 26% (0.53 eV; always guessing the measured median gives 15%), too strong in 21 of 26, with the right sign in 48 of 62 changes over 0.1 eV. Whether the flat cluster of six is the lower gave the observed wetting in 50 of 59 pairs, and wrongly said 'wets' in 9 and 'does not wet' in 0, while guessing that metals alone are wetted gets 50. No nitride, silica or passivated face was among these. A search of twice the effort from another seed, on 25 random pairs of this sort, ended over 0.1 eV lower for 8 of 129 structures and as much higher for 1 (by at most 1.2 eV, or 11% of that one's binding against free atoms). It found 6 forms that the first hadn't, and missed 3. With a denser mesh (and a metal one layer thicker) or a wider sheet, the binding per atom of 12 clusters of four against free atoms moved by at most 0.09 eV (2%). Heaped less flat moved by at most 0.11 eV (10% of its mean size), but for one case whose new search missed the lowest heap, by 2.0 eV.", "note": "Its flat form's atoms differ in height by 1.8 Å, so that form isn't a level layer.", "energies_eV": {"binding per atom, against lone adatoms": {"r²SCAN+rVV10": 0.09, "PBEsol": 0.07, "rev-vdW-DF2": 0.03, "HSE06+D3(BJ)": 0.06}, "binding of the last atom, against a lone adatom": {"r²SCAN+rVV10": 0.32, "PBEsol": 0.24, "rev-vdW-DF2": 0.12}, "energy per atom over the bulk metal": {"r²SCAN+rVV10": 0.57, "PBEsol": 0.55, "rev-vdW-DF2": 0.4}, "binding per atom, against free atoms": {"r²SCAN+rVV10": 1.11, "PBEsol": 1.04, "rev-vdW-DF2": 0.7, "HSE06+D3(BJ)": 1.05}, "binding against two clusters, of 4 and 2 atoms": {"r²SCAN+rVV10": 0.57, "PBEsol": 0.44, "rev-vdW-DF2": 0.24, "HSE06+D3(BJ)": 0.53}, "binding against two clusters, of 3 and 3 atoms": {"r²SCAN+rVV10": 0.25, "PBEsol": -0.01, "rev-vdW-DF2": 0.08}}, "agreement_on_the_sign": {"binding per atom, against lone adatoms": "too close to tell, as a value is within 0.04 eV of zero"}, "forms_not_found": {"heaped": "Of the heaped structures that r²SCAN+rVV10 followed, 11 became flat."}, "structures_in_r²SCAN+rVV10": {"surface_cell_ang": [[11.98, 0.0], [0.0, 11.3]], "flat": {"shape": "three-dimensional", "raised_atoms": 0, "distances_between_neighbours_ang": [2.43, 2.48, 2.59, 2.6, 2.68, 2.69, 2.93], "each_atom's_nearest_in_the_slab_ang": ["As 2.86", "As 2.49, Ga 2.50", "Ga 2.45, As 2.54", "Ga 2.60, As 2.68, As 2.72", "Ga 2.46", "As 2.83, Ga 2.84"], "heights_over_the_clean_slab's_highest_atom_but_H_ang": [2.43, 0.75, 0.84, 0.62, 1.62, 1.84], "largest_move_of_a_slab_atom_but_H_ang": 0.78, "bader_charge_e": 1.08, "atoms'_Hirshfeld_moments_muB": [0.0, 0.0, 0.0, 0.0, 0.0, 0.0], "moment_of_the_cell_muB": 0.0, "highest_filled_and_lowest_empty_level_on_the_mesh_from_the_vacuum_eV": [-4.62, -3.7], "binding_within_the_cluster_lifted_off_and_frozen_eV": 1.22, "binding_of_that_frozen_cluster_to_the_slab_eV": 5.46, "distance_to_its_periodic_image_ang": 5.4, "atoms_from_its_middle_ang": ["Zn -0.46 1.07 1.08", "Zn -1.14 -2.82 -0.60", "Zn 0.90 2.77 -0.51", "Zn 1.78 -3.09 -0.73", "Zn -1.54 3.16 0.27", "Zn 0.46 -1.09 0.49"], "nearest_slab_atoms_ang": ["Ga 1.89 4.77 -1.52", "Ga -2.16 4.85 -1.40", "As -0.06 -4.87 -1.50", "Ga -2.00 -0.72 -1.64", "As 0.11 0.67 -1.70", "Ga 2.15 -0.73 -1.77", "As 3.72 -4.88 -1.36", "As 1.99 -2.22 -3.70", "As -2.01 -2.17 -3.64", "Ga -0.03 -3.62 -3.63", "As 1.98 3.48 -3.63"]}}, "states_in_HSE06+D3(BJ)": {"flat": {"moment_of_the_cell_muB": 0.0, "highest_filled_and_lowest_empty_level_on_the_mesh_from_the_vacuum_eV": [-4.6, -3.43]}, "clean slab": {"band_edges_from_the_vacuum_on_a_2x2_mesh_through_Gamma_eV": [-5.33, -4.0]}}, "lone_adatom": {"binding_against_the_free_atom_eV": {"r²SCAN+rVV10": 1.02, "PBEsol": 0.97, "rev-vdW-DF2": 0.67, "HSE06+D3(BJ)": 0.98}, "in_r²SCAN+rVV10": {"each_atom's_nearest_in_the_slab_ang": ["Ga 2.45, As 2.58"], "heights_over_the_clean_slab's_highest_atom_but_H_ang": [0.76], "largest_move_of_a_slab_atom_but_H_ang": 0.52, "bader_charge_e": 0.26, "atoms'_Hirshfeld_moments_muB": [0.0], "moment_of_the_cell_muB": 0.0, "highest_filled_and_lowest_empty_level_on_the_mesh_from_the_vacuum_eV": [-5.26, -3.7]}}, "free_atom's_unpaired_electrons": {"r²SCAN+rVV10": 0.0, "PBEsol": 0.0, "rev-vdW-DF2": 0.0, "HSE06+D3(BJ)": 0.0}, "bulk_metal_cohesive_energy_eV": {"r²SCAN+rVV10": 1.69, "PBEsol": 1.58, "rev-vdW-DF2": 1.1}, "clean_slab_in_r²SCAN+rVV10": {"band_edges_from_the_vacuum_on_a_2x2_mesh_through_Gamma_eV": [-5.17, -4.16]}, "other_runs": "Those of the lone adatom, the clean slab and the other references are in this pair's record of two atoms, and each smaller cluster's in its own.", "run_times": ["relaxations with a learned potential, and not DFT, 5 runs (66 atoms): 1 to 31 s each on one shared H100.", "search for a cluster's structures on the learned potential PET-MAD-S v1.6.0 (66 atoms): 487 s on 8 vCPUs (Intel Xeon).", "search for a cluster's structures on the learned potential PET-OMat-S v1.0.0 (66 atoms): 278 s on 8 vCPUs (Intel Xeon).", "r²SCAN+rVV10 points of a first look at a cluster, in the DFT code, 8 runs (66 atoms): 11 to 21 s each on one H100.", "r²SCAN+rVV10 points of a first look at a cluster (first steps chosen on PET-MAD-S v1.6.0, corrected to them), in the DFT code, 6 runs (66 atoms): 18 to 41 s each on one H100.", "r²SCAN+rVV10 points of a first look at a cluster (first steps chosen on PET-OMat-S v1.0.0, corrected to them), in the DFT code, 7 runs (66 atoms): 17 to 27 s each on one H100.", "r²SCAN+rVV10 points that relax a cluster (first steps chosen on PET-MAD-S v1.6.0, corrected to them), in the DFT code, 3 runs (66 atoms): 19 to 28 s each on one H100.", "r²SCAN+rVV10 points that relax a cluster, in the DFT code (66 atoms): 12 s on one H100.", "r²SCAN+rVV10 points that relax a cluster (first steps chosen on PET-OMat-S v1.0.0, corrected to them), in the DFT code, 4 runs (66 atoms): 20 to 39 s each on one H100.", "r²SCAN+rVV10 points that relax a cluster, with the search for lower states (first steps chosen on PET-OMat-S v1.0.0, corrected to them), in the DFT code (66 atoms): 24 s on one H100.", "r²SCAN+rVV10 points that relax a cluster, with the search for lower states (first steps chosen on PET-MAD-S v1.6.0, corrected to them), in the DFT code, 3 runs (66 atoms): 32 to 84 s each on one H100.", "PBEsol points that relax a cluster, with the search for lower states (first steps chosen on PET-OMat-S v1.0.0, corrected to them), in the DFT code (66 atoms): 20 s on one H100.", "rev-vdW-DF2 points that relax a cluster, with the search for lower states (first steps chosen on PET-OMat-S v1.0.0, corrected to them), in the DFT code (66 atoms): 28 s on one H100.", "HSE06+D3(BJ) single point of a cluster on its slab, with the search for lower states, in the DFT code (66 atoms): 45 s on one H100.", "r²SCAN+rVV10 single points of a cluster lifted off its slab, with the search for lower states, in the DFT code (6 atoms): 11 s on one H100."]}